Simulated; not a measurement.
{"series": "Ordered monolayers: R = 1H,1H,2H,2H-perfluorohexyl; α-quartz SiO₂(0001) with 9.7 geminal silanols per nm²; 3.25 molecules per nm²", "what_changes": "the head", "about": "These values are gathered from the members' own records, and the series may have further members that aren't given here. A pair of members is compared in the methods that have both. The methods disagree on it if two put it in opposite orders, each by more than any stated margin, and it's otherwise too close to tell if one is within that margin. Signs are counted likewise. A percentage is null where the mean size is within the margin. Agreement between methods doesn't show that they're right.", "quantities": [{"quantity": "the energy of the equation, per molecule, in eV", "methods_and_checks": ["Plane-wave PAW DFT in VASP 6.6.1, at 0 K with no vibrations. rev-vdW-DF2 relaxed the structures, and r²SCAN+rVV10, optB88-vdW and BEEF-vdW are single points on those. These calculations missed our marks against measured monolayers, as their changes of work function are off by 69 to 87%, mostly too negative, and their energies are unchecked. A second, harder search of 55 random layers found a packing over 0.1 eV lower for 3 of them, by up to 0.3 eV (16%). It moved their changes of work function, which depend strongly on the packing, by about 0.14 eV (12%) on average, and by up to 1.6 eV."], "members": [{"member": "O–H* + R–Si(OH)₃ → O–Si(OH)₂R* + H₂O", "rev-vdW-DF2": -0.75, "r²SCAN+rVV10": -0.91, "optB88-vdW": -1.08, "BEEF-vdW": -0.61}, {"member": "O–H* + R–SiMe₂(NMe₂) → O–SiMe₂R* + HNMe₂", "note": "This layer is overcrowded: in rev-vdW-DF2 that of 2.44 per nm², at -0.83 eV a molecule, is lower even per area.", "rev-vdW-DF2": -0.25, "r²SCAN+rVV10": -0.51, "optB88-vdW": -0.62, "BEEF-vdW": -0.05}], "agreement": {"margin": 0.1, "all methods": {"on_each_member's_sign": {"agree": 1, "disagree": 0, "too_close_to_tell": 1}, "on_each_pair's_order": {"agree": 1, "disagree": 0}}, "r²SCAN+rVV10 against rev-vdW-DF2": {"on_each_member's_sign": {"agree": 2, "disagree": 0}, "on_each_pair's_order": {"agree": 1, "disagree": 0}, "mean_difference": -0.21, "mean_absolute_difference_as_percent_of_the_mean_size": 42.0, "mean_absolute_difference_in_changes_between_members_as_percent_of_their_mean_size": 20.0}, "optB88-vdW against rev-vdW-DF2": {"on_each_member's_sign": {"agree": 2, "disagree": 0}, "on_each_pair's_order": {"agree": 1, "disagree": 0}, "mean_difference": -0.35, "mean_absolute_difference_as_percent_of_the_mean_size": 70.0, "mean_absolute_difference_in_changes_between_members_as_percent_of_their_mean_size": 8.0}, "BEEF-vdW against rev-vdW-DF2": {"on_each_member's_sign": {"agree": 1, "disagree": 0, "too_close_to_tell": 1}, "on_each_pair's_order": {"agree": 1, "disagree": 0}, "mean_difference": 0.17, "mean_absolute_difference_as_percent_of_the_mean_size": 34.0, "mean_absolute_difference_in_changes_between_members_as_percent_of_their_mean_size": 12.0}}}, {"quantity": "the change of work function, in eV", "methods_and_checks": ["Plane-wave PAW DFT in VASP 6.6.1, at 0 K with no vibrations. rev-vdW-DF2 relaxed the structures, and r²SCAN+rVV10, optB88-vdW and BEEF-vdW are single points on those. These calculations missed our marks against measured monolayers, as their changes of work function are off by 69 to 87%, mostly too negative, and their energies are unchecked. A second, harder search of 55 random layers found a packing over 0.1 eV lower for 3 of them, by up to 0.3 eV (16%). It moved their changes of work function, which depend strongly on the packing, by about 0.14 eV (12%) on average, and by up to 1.6 eV."], "members": [{"member": "O–H* + R–Si(OH)₃ → O–Si(OH)₂R* + H₂O", "rev-vdW-DF2": 1.03, "r²SCAN+rVV10": 1.05, "optB88-vdW": 1.04, "BEEF-vdW": 1.06}, {"member": "O–H* + R–SiMe₂(NMe₂) → O–SiMe₂R* + HNMe₂", "note": "This layer is overcrowded: in rev-vdW-DF2 that of 2.44 per nm², at -0.83 eV a molecule, is lower even per area.", "rev-vdW-DF2": 0.35, "r²SCAN+rVV10": 0.38, "optB88-vdW": 0.36, "BEEF-vdW": 0.38}], "agreement": {"margin": 0.3, "all methods": {"on_each_member's_sign": {"agree": 2, "disagree": 0}, "on_each_pair's_order": {"agree": 1, "disagree": 0}}, "r²SCAN+rVV10 against rev-vdW-DF2": {"on_each_member's_sign": {"agree": 2, "disagree": 0}, "on_each_pair's_order": {"agree": 1, "disagree": 0}, "mean_difference": 0.025, "mean_absolute_difference_as_percent_of_the_mean_size": 3.6, "mean_absolute_difference_in_changes_between_members_as_percent_of_their_mean_size": 1.5}, "optB88-vdW against rev-vdW-DF2": {"on_each_member's_sign": {"agree": 2, "disagree": 0}, "on_each_pair's_order": {"agree": 1, "disagree": 0}, "mean_difference": 0.01, "mean_absolute_difference_as_percent_of_the_mean_size": 1.4, "mean_absolute_difference_in_changes_between_members_as_percent_of_their_mean_size": 0.0}, "BEEF-vdW against rev-vdW-DF2": {"on_each_member's_sign": {"agree": 2, "disagree": 0}, "on_each_pair's_order": {"agree": 1, "disagree": 0}, "mean_difference": 0.03, "mean_absolute_difference_as_percent_of_the_mean_size": 4.3, "mean_absolute_difference_in_changes_between_members_as_percent_of_their_mean_size": 0.0}}}]}